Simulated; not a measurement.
{"formula": "CaTa2O3(PO4)2", "space_group": "C2/c", "property": "orbital make-up of the electronic states", "method": {"name": "r²SCAN, with Löwdin's projections of the states", "program": "our DFT code", "known_error": "In our tests on 61 crystals, our DFT code and VASP agreed within 0.05 eV on a centre and 1 point on a share nine times in ten, but another choice of orbitals often changes a share by 10 to 60% of itself, and typically moves a centre by 0.1 eV, or by 0.3 for an early metal's d and 0.7 for a metal's p."}, "notes": ["Our DFT code projects the states on free atoms' orbitals, made orthogonal by Löwdin's method, and our own script averages over energy, so counts and shares are approximate.", "A shell's centre is the mean energy of the middle 80% of its filled states, over all its element's atoms, and its marks are the means around their 10% and 90% points. Its count includes its share of the bonds, so a formally empty shell has one too.", "What a shell has below the lowest energy that is counted, as in the 2s bands of N, O and F, is left out, so its count can be short.", "Energies are from the valence-band top, and states are counted down to −12 eV. A shell may have gaps between its marks, so its centre is a mean and needn't be a level. Weight in a distant band can pull a mark far out, and the centre too.", "The shares of the highest filled and the lowest empty state are means over any states that are degenerate with them. Those within 0.3 eV can differ, since a flatter band nearby can outweigh that state.", "The rest of the states lies in shells that aren't named, such as most elements' outer s, or in no orbital, as between the atoms. Most metals' empty p shells aren't projected on, so their neighbours' counts and shares take in part of that weight.", "The empty d shell of Ca is projected on for the shares, and not for the counts.", "The d shell of Ca is wide enough to take in part of the neighbours' states, so its weight in the filled states can be too high.", "These states are calculated without spin–orbit coupling, which would split Ta 5d.", "The remaining notes are on the crystal's structure and ground state.", "In a wide-gap oxide of Ti, V, Nb, Ta, Mo or W, the gap in r²SCAN is typically 0 to 15% below the measured edge of absorption, by our tests."], "values": {"filled_shells": {"Ta 5d": {"electrons_per_atom": 2.3, "centre_eV": -3.97, "lower_mark_eV": -6.8, "upper_mark_eV": -1.8}, "P 3p": {"electrons_per_atom": 1.0, "centre_eV": -5.04, "lower_mark_eV": -6.4, "upper_mark_eV": -2.2}, "O 2p": {"electrons_per_atom": 5.0, "centre_eV": -2.61, "lower_mark_eV": -6.1, "upper_mark_eV": -0.5}}, "shares_within_0.3_eV_of_the_valence_band_top_percent": {"O 2p": 98, "Ta 5d": 1, "Ca 3d": 1, "the rest": 1}, "shares_within_0.3_eV_of_the_conduction_band_bottom_percent": {"Ta 5d": 84, "O 2p": 11, "P 3p": 2, "the rest": 3}, "shares_of_the_highest_filled_state_percent": {"O 2p": 99, "the rest": 1}, "shares_of_the_lowest_empty_state_percent": {"Ta 5d": 87, "O 2p": 8, "P 3p": 2, "the rest": 2}}, "structure": {"cell": {"a": 14.969, "b": 10.793, "c": 5.225, "beta": 93.75}, "sites": [["Ca", "4e", 0, 0.1057, 0.25], ["Ta", "8f", 0.1245, 0.3795, 0.2329], ["P", "8f", 0.1482, 0.1671, 0.7431], ["O", "4e", 0, 0.3319, 0.25], ["O", "8f", 0.0841, 0.0689, 0.6352], ["O", "8f", 0.1117, 0.4756, 0.9268], ["O", "8f", 0.1199, 0.2154, 0.0045], ["O", "8f", 0.1502, 0.2743, 0.5491], ["O", "8f", 0.244, 0.1149, 0.7868]], "relaxed_in": "r²SCAN", "starting_structure": "a guess, made by putting other elements into another crystal's structure, and relaxing or resizing it with learned potentials"}, "ground_state": {"method": "r²SCAN", "program": "our DFT code", "energy_above_hull_meV_per_atom": 0, "magnetic_order": "none"}, "run_times": {"this_property": ["Our DFT code, r²SCAN single point with density of states, 2 runs (32 atoms, 45 k-points, 539-point k-mesh for the density of states): 63 to 64 s each on 16 vCPUs (AMD EPYC).", "Of these, the runs added for the analysis of the shells (methods run: r²SCAN) used 17 vCPU-minutes.", "Of these, the runs added for the analysis of the band edges (methods run: r²SCAN) used 17 vCPU-minutes.", "A calculation may also rest on runs that weren't added for it."]}}